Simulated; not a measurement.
{"material": "a (110) superlattice of perovskite SrTiO₃ and BaTiO₃, with 1 and 1 planes of cations in turn, stress-free", "wanted": "its energy against competing phases", "series": ["a (hkl) superlattice of perovskite SrTiO₃ and BaTiO₃, with 1 and 1 planes of cations in turn, stress-free: the layers' plane changes", "a (110) superlattice of perovskite SrTiO₃ and another oxide, with 1 and 1 planes of cations in turn, stress-free: that oxide changes", "a (110) superlattice of perovskite SrTiO₃ and BaTiO₃, stress-free: the number of planes of each changes"], "method": "Plane-wave PAW DFT in VASP 6.6.1 (a patched build, r10), at 0 K and without spin, in a neutral periodic cell, Sr₄Ba₄Ti₈O₂₄. It has a cutoff of 600 eV, mostly the GW potentials, a correction for Pulay stress, and 8 k-points, moved a quarter of a step off Γ. The learned potential PET-MAD searched for distortions from 34 shaken starts, and PBEsol relaxed its lowest minimum. Each functional relaxed the atoms and the lattice itself, and went on downhill wherever a vibration at Γ was unstable, alone or with a strain, whose stiffness was taken from the learned potential. So only distortions with this cell's period were tried. Each other phase has its own search and relaxations, in a cell and on a k-mesh of its own. HSE06's energies are for the r²SCAN+rVV10 structures, as PBEsol's on a fine k-mesh plus the hybrid's change from it on a coarse one.", "definitions": "A formula unit is that of the undoped host, SrTiO₃, with its share of any added or missing atoms. Energies have no zero-point or thermal part, and no surfaces. A cell's framework is the bonds of the cations on Ti's sites, up to 1.3 times each one's mean length. The cell counts as its phase while it keeps most of the ideal framework's bonds, gains few others, and keeps roughly its shape, so it may be tilted, distorted, or rebuilt around a dopant. Coordinations are Hoppe's effective ones. Other compounds of these elements, which weren't tried, may lie lower.", "known_errors": ["These energies have no check against measurements for such oxides.", "No superlattice has a check against measurements.", "In four cases, finer k-meshes moved these energies by up to 1.5 meV per formula unit (6% of that difference), and HSE06's by up to 4 meV (1% of that one).", "The learned potential slightly favours polar forms. Of the first 135 cells that were searched again from another seed, two ended lower, by 1 and 4 meV per formula unit. "], "a_formula_unit_could_split_into": {"perovskite SrTiO₃": 0.5, "perovskite BaTiO₃": 0.5}, "its energy over the compounds into which it could split, in meV per formula unit": {"r²SCAN+rVV10": 30.9, "PBEsol": 24.1, "LDA": 26.9, "HSE06": 31.4, "methods_agree_on_the_sign": "yes"}, "each_phase_in_r²SCAN+rVV10": {"perovskite": {"space_group": "Pm", "a_b_c_A": [3.96, 3.96, 3.931], "volume_per_formula_unit_A3": 61.64, "mean_bond_A_and_coordination": {"Sr": [2.771, 11.8], "Ba": [2.806, 11.9], "Ti": [1.956, 5.6]}, "framework's_bonds": {"ideal": 48, "lost": 0, "new": 0}, "largest_shift_from_an_ideal_site_A": 0.14, "HSE06_gap_eV": 3.56}, "perovskite SrTiO₃": {"space_group": "Cc", "a_b_c_A": [3.899, 3.899, 3.894], "volume_per_formula_unit_A3": 59.2, "mean_bond_A_and_coordination": {"Sr": [2.743, 11.7], "Ti": [1.949, 5.9]}, "framework's_bonds": {"ideal": 24, "lost": 0, "new": 0}, "largest_shift_from_an_ideal_site_A": 0.13, "HSE06_gap_eV": 3.49}, "perovskite BaTiO₃": {"space_group": "R3m", "a_b_c_A": [4.005, 4.005, 4.007], "volume_per_formula_unit_A3": 64.27, "mean_bond_A_and_coordination": {"Ba": [2.829, 11.9], "Ti": [1.952, 5.1]}, "framework's_bonds": {"ideal": 24, "lost": 0, "new": 0}, "largest_shift_from_an_ideal_site_A": 0.19, "HSE06_gap_eV": 3.87}}, "run_times": ["a search with the learned potential PET-MAD, 3 runs (20 to 40 atoms): 81 to 282 s each on 16 vCPUs (AMD EPYC).", "PBEsol permittivity and Born charges by perturbation theory in Quantum ESPRESSO (40 atoms): 2,082 s on 32 vCPUs (AMD EPYC).", "PBEsol forces on displaced atoms in Quantum ESPRESSO, 3 runs (40 atoms): 597 to 1,104 s each on 32 vCPUs (AMD EPYC, Intel Xeon)."]}